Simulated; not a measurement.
{"reaction": "TiCpCl3 + Al(CH3)3 → Ti(CH3)CpCl2 + Al(CH3)2Cl", "what": "Exchange of ligands in the gas: Cl on Ti changes places with CH3 on the Al of Al(CH3)3.", "abbreviations": {"Cp": "cyclopentadienyl, C5H5"}, "about": "One reaction of two uncharged molecules in the gas. The first is a precursor for atomic layer or chemical vapour deposition, a fragment of one or the product of its earlier exchanges, and the other a co-reactant, etchant, by-product or radical that it may meet. Such reactions run where doses overlap, and are only analogues of those on a surface. The reaction was listed by rule, so the same pair may react faster in another way, and its molecules may never have been made. Each is taken as a monomer, though some, such as BH3 and many of Al's, dimerise. Formulas show which atoms are joined, and no multiple bonds.", "method": {"program": "PySCF 2.15.1, in Gaussian basis sets with density fitting. Elements beyond Kr have scalar-relativistic core potentials, and lighter ones no relativity.", "search": "The learned potential OrbMol-v2 searched each molecule's shapes, conformers and spins. It sought the path from random guesses with the bonds half made, and by drawing the free molecules together, and followed each saddle down on both sides. Isomers of one complex are taken to interconvert freely.", "structures": "The lowest few forms of each molecule and the lowest path's saddles were relaxed in ωB97X-D3(BJ), in def2-TZVP with def2-SVP on C and H. So were that path's intermediates, and the reactants' complex and the deepest one where the potential binds them by over 34 kJ/mol, in one whole spin. That functional also gave the harmonic vibrations (by finite differences), the dipoles, the Mayer bond orders and the Hirshfeld charges, whose free atoms are spherical, spin-restricted Hartree–Fock ones.", "energies": "Single points on those structures in def2-TZVPD, with no counterpoise correction. ωB97M-V is the main method, and each molecule has the spin that is lowest in it. Open shells are unrestricted, and so is a singlet saddle, pair's complex or molecule with a partly filled d shell, where ωB97X-D3(BJ) finds that lower. Those states were tested for stability only in that functional, from which the others start. The d⁰ molecules of Cr, Ru and Os were tested too, unless a doubt says otherwise, but are taken as open shells only where all four functionals prefer that by 8 kJ/mol or more, since exact exchange favours it. Other singlet molecules are restricted and untested. r²SCAN has no exact exchange, and usually puts barriers too low. Spin–orbit coupling is left out, but for the levels of free O, OH and halogen atoms, which are from separate first-order PBE0 runs in our DFT code.", "CCSD(T)": "On restricted Hartree–Fock orbitals with a frozen core, in def2-TZVPP, plus MP2's change on going to def2-QZVPP. It isn't extrapolated to a complete basis. Transition metals' outer s and p shells, and the d shells of Ga to Br and In to I, are correlated in these valence bases with no counterpoise correction, which overbinds their saddles and complexes (by up to 26 kJ/mol, or 39%, in a few tests in MP2).", "thermal_terms": "Ideal gases at 1 bar, of rigid rotors with unscaled harmonic vibrations, each in one conformer. The entropy of modes under about 100 cm⁻¹ is damped by Grimme's formula. All the methods share these terms.", "rates": "Transition-state theory from the free reactants over each saddle, with Eckart's tunnelling. That is in series with their meeting, as hard spheres 5 Å across, and with the products' parting, by detailed balance with such a meeting (or for a single product, with its falling apart at kT/h). They're forward rates, in the limit of high pressure, with any complex in a steady state. An error of 10 kJ/mol changes one eightfold at 300 °C. The shared entropies' error can be tenfold too, and isn't in the spread."}, "known_errors": ["Against measurements on small molecules, ωB97M-V missed three of our five marks. Its reaction enthalpies are off by 7 kJ/mol on average (8%) in 27 cases with no transition metal, which passed, and by 20 (24%) in 14 with one, which missed. Its 16 rates of abstraction are off threefold on average, which passed. Its 12 other rates are off twentyfold, and their changes between like cases by 106%, which missed. The worst are its only two of transition metals: Ti(NMe2)4 with NH3 is ten million times too slow, for no known reason, and Fe(CO)4 with H2, which changes spin, 20,000 times too fast. Its 20 activation energies are off by 7 kJ/mol (42%), which missed. In that order CCSD(T), which lacks that Ti case, is off by 6%, 16%, elevenfold, eightfold and 21%. Four more cases have no calculated rate. Nearly all the rates are of silanes and germanes, and none is of Mo, W, Ru, Rh or Ir, nor of an exchange between centres, a silylation, an addition to an oxo or a transfer of O.", "In 47 random cases with a rate, most of them small, a separate search from other random starts gave one over ten times higher in 1 (2%), by 300,000 times, and over ten times lower in 2.", "DFT refines only the potential's lowest saddle for a stage, unless that fails. "], "molecules": {"TiCpCl3": {"spin": "singlet", "reacting_bonds": ["Ti–Cl 2.21 Å, order 1.14"], "dipole_D": 4.82, "symmetry_number": 1}, "Al(CH3)3": {"spin": "singlet", "reacting_bonds": ["Al–C 1.96 Å, order 1.05"], "dipole_D": 0.01, "symmetry_number": 6}, "Ti(CH3)CpCl2": {"spin": "singlet", "reacting_bonds": ["Ti–C 2.06 Å, order 1.17"], "dipole_D": 3.94, "symmetry_number": 1}, "Al(CH3)2Cl": {"spin": "singlet", "reacting_bonds": ["Al–Cl 2.11 Å, order 1.14"], "charges_e": ["Al +0.58"], "dipole_D": 2.18, "symmetry_number": 2}}, "reaction_enthalpy_at_298_K_kJ_mol": {"ωB97M-V": -16.7, "PW6B95-D3(BJ)": -8.4, "PBE0-D3(BJ)": -7.8, "r²SCAN-D4": -4.5, "CCSD(T)": -11.1, "range": "12.2 kJ/mol, 126% of their mean size", "signs": "agree"}, "of_which_zero_point_kJ_mol": 2.0, "reaction_entropy_at_298_K_J_mol_K": -11.5, "ωB97M-V_reaction_free_energy_at_1_bar_kJ_mol": {"100 °C": -12.8, "200 °C": -12.1, "300 °C": -11.6, "400 °C": -11.1}, "paths": [{"whole_spin": "singlet", "tries": 192, "path": "The lowest found. A lower one may exist.", "stages": [{"imaginary_mode_cm-1": "112i", "enthalpy_over_the_free_reactants_at_298_K_kJ_mol": {"ωB97M-V": -3.4, "PW6B95-D3(BJ)": -13.9, "PBE0-D3(BJ)": -6.3, "r²SCAN-D4": -4.9, "range": "10.5 kJ/mol, of values near zero", "signs": "agree"}, "of_which_zero_point_kJ_mol": 8.4, "entropy_at_298_K_J_mol_K": -215.1, "parting": ["Ti–Cl 2.36 Å, order 0.78", "Al–C 2.00 Å, order 0.87"], "forming": ["Ti–C 2.95 Å, order 0.22", "Al–Cl 2.33 Å, order 0.47"], "charge_on_the_first_reactants_atoms_e": 0.2, "structure_Å": "Ti 0.00 0.00 0.00; C -0.75 0.59 2.15; H -1.62 1.24 2.26; C 0.59 1.02 2.03; H 0.93 2.06 2.05; C 1.41 -0.12 1.84; H 2.49 -0.12 1.68; C 0.57 -1.26 1.83; H 0.88 -2.28 1.64; C -0.77 -0.82 2.03; H -1.66 -1.45 2.03; Cl -1.10 -1.79 -0.77; Cl 1.80 -0.46 -1.21; Cl -1.85 1.28 -0.71; Al -0.61 3.25 -0.47; C -1.16 4.00 1.26; H -0.75 3.55 2.18; H -0.87 5.07 1.29; H -2.26 3.98 1.36; C 1.27 2.59 -0.63; H 1.53 2.40 -1.68; H 1.91 1.94 -0.01; H 1.65 3.61 -0.40; C -1.09 4.24 -2.08; H -2.15 4.53 -2.09; H -0.50 5.18 -2.16; H -0.90 3.66 -3.00"}, {"imaginary_mode_cm-1": "80i", "enthalpy_over_the_free_reactants_at_298_K_kJ_mol": {"ωB97M-V": -4.9, "PW6B95-D3(BJ)": -7.2, "PBE0-D3(BJ)": 0.3, "r²SCAN-D4": 7.1, "range": "14.3 kJ/mol, of values near zero", "signs": "differ"}, "of_which_zero_point_kJ_mol": 7.4, "entropy_at_298_K_J_mol_K": -210.5, "parting": ["Ti–Cl 3.01 Å, order 0.25", "Al–C 2.42 Å, order 0.24"], "forming": ["Ti–C 2.15 Å, order 0.98", "Al–Cl 2.16 Å, order 0.90"], "charge_on_the_first_reactants_atoms_e": -0.04, "structure_Å": "Ti 0.00 0.00 0.00; C -2.07 -1.11 0.22; H -2.20 -2.10 -0.22; C -2.30 0.13 -0.42; H -2.65 0.27 -1.45; C -1.95 1.16 0.48; H -1.97 2.23 0.26; C -1.50 0.56 1.68; H -1.10 1.09 2.54; C -1.57 -0.84 1.52; H -1.25 -1.59 2.24; Cl -0.34 2.04 -2.19; Cl 1.31 1.69 0.63; Cl 1.30 -1.60 0.88; Al 1.01 0.71 -3.23; C 2.86 0.82 -2.69; H 3.48 0.05 -3.19; H 3.00 0.71 -1.60; H 3.28 1.81 -2.97; C 0.40 0.20 -5.01; H 0.83 -0.76 -5.32; H 0.73 0.95 -5.75; H -0.70 0.13 -5.08; C 0.10 -1.07 -1.86; H -0.13 -2.11 -1.57; H -0.61 -0.84 -2.67; H 1.14 -1.19 -2.24"}], "lowest_complexes_found": [{"what": "the products' complex", "enthalpy_over_the_free_reactants_at_298_K_kJ_mol": {"ωB97M-V": -80.0, "PW6B95-D3(BJ)": -77.6, "PBE0-D3(BJ)": -71.0, "r²SCAN-D4": -61.3, "range": "18.7 kJ/mol, 26% of their mean size", "signs": "agree"}, "entropy_at_298_K_J_mol_K": -206.2, "parting": ["Ti–Cl 2.56 Å, order 0.56", "Al–C 4.34 Å, order 0.00"], "forming": ["Ti–C 2.09 Å, order 1.18", "Al–Cl 2.25 Å, order 0.66"], "other_bonds_between_the_two": ["Cl–Al 2.28 Å, order 0.59"], "charge_on_the_first_reactants_atoms_e": 0.08}, {"what": "the reactants' complex", "enthalpy_over_the_free_reactants_at_298_K_kJ_mol": {"ωB97M-V": -39.4, "PW6B95-D3(BJ)": -41.2, "PBE0-D3(BJ)": -39.3, "r²SCAN-D4": -35.9, "range": "5.3 kJ/mol, 14% of their mean size", "signs": "agree"}, "entropy_at_298_K_J_mol_K": -186.7, "parting": ["Ti–Cl 2.27 Å, order 0.93", "Al–C 1.97 Å, order 1.04"], "forming": ["Ti–C 4.20 Å, order 0.00", "Al–Cl 2.57 Å, order 0.30"], "charge_on_the_first_reactants_atoms_e": 0.24}, {"what": "an intermediate with both the old and the new bonds", "enthalpy_over_the_free_reactants_at_298_K_kJ_mol": {"ωB97M-V": -4.1, "PW6B95-D3(BJ)": -14.9, "PBE0-D3(BJ)": -6.2, "r²SCAN-D4": -1.0, "range": "13.9 kJ/mol, of values near zero", "signs": "too near zero to tell"}, "entropy_at_298_K_J_mol_K": -211.3, "parting": ["Ti–Cl 2.52 Å, order 0.61", "Al–C 2.10 Å, order 0.54"], "forming": ["Ti–C 2.37 Å, order 0.66", "Al–Cl 2.24 Å, order 0.61"], "other_bonds_between_the_two": ["Ti–Al 2.96 Å, order 0.12"], "charge_on_the_first_reactants_atoms_e": 0.04}]}], "rates": {"°C": [100, 200, 300, 400], "log10_rate_constant_cm3_per_molecule_and_s": {"ωB97M-V": [-17.3, -17.2, -17.1, -16.9], "PW6B95-D3(BJ)": [-16.5, -16.5, -16.5, -16.5], "PBE0-D3(BJ)": [-17.5, -17.4, -17.2, -17.1], "r²SCAN-D4": [-18.4, -18.0, -17.7, -17.5], "range": [1.9, 1.5, 1.2, 1.0]}, "ωB97M-V_log10_chance_per_collision": [-7.8, -7.7, -7.6, -7.6], "ωB97M-V_limited_at_300_°C_by": "a saddle", "ωB97M-V_tunnelling_factor_at_the_highest_saddle": [0.99, 0.99, 0.99, 0.99]}, "doubts": ["Some of these results are doubtful; see the notes after them."], "notes_on_the_results": {"doubts": ["Its highest saddle lies below the free reactants in electronic energy, where transition-state theory overstates the rate. No barrier was sought on the way into the complex before it."]}, "run_times": ["search over shapes, conformers and spins, with the learned potential OrbMol-v2, 4 runs (10 to 17 atoms): 26 to 84 s each on 4 vCPUs (AMD EPYC).", "ωB97X-D3(BJ) relaxations and vibrations, and single points in four functionals, in PySCF, 2 runs (14 to 17 atoms): 940 to 1,588 s each on 8 vCPUs (AMD EPYC, Intel Xeon).", "ωB97X-D3(BJ) relaxations and vibrations, and single points in four functionals, in PySCF, 2 runs (10 to 13 atoms): 141 to 320 s each on 4 vCPUs (AMD EPYC).", "search for a reaction's path, with the learned potential OrbMol-v2, 2 runs (27 atoms): 1,088 to 1,519 s each on 16 vCPUs (AMD EPYC).", "ωB97X-D3(BJ) saddle search and vibrations, and single points in four functionals, in PySCF, 2 runs (27 atoms): 3,250 to 3,649 s each on 16 vCPUs (AMD EPYC, Intel Xeon).", "ωB97X-D3(BJ) relaxation of a complex, its vibrations, and single points in four functionals, in PySCF, 3 runs (27 atoms): 3,560 to 4,239 s each on 16 vCPUs (AMD EPYC).", "CCSD(T) in a triple-zeta basis, and MP2 in that and a quadruple-zeta one, in PySCF, 2 runs (14 to 17 atoms): 2,905 to 3,892 s each on 32 vCPUs (AMD EPYC).", "CCSD(T) in a triple-zeta basis, and MP2 in that and a quadruple-zeta one, in PySCF, 2 runs (10 to 13 atoms): 167 to 398 s each on 8 vCPUs (AMD EPYC)."]}